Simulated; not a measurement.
{"formula": "SrPdAl3", "space_group": "Cmcm", "property": "Bader charges", "method": {"name": "r²SCAN, with Bader's analysis of the density", "program": "our DFT code", "known_error": "In our tests on over 100 crystals, our DFT code's and VASP's mean charges of an element differed by 0.01 e in the median, and by about 0.3 e at most, in perchlorates, where our DFT code's match a calculation with all the electrons."}, "notes": ["Sites are numbered by element in the order of the structure's list, and are given only where an element's atoms differ by 0.05 e or more.", "A Bader charge is not an oxidation state: in a salt it's usually smaller, and in an alloy it also counts how the atoms share the space.", "Our own script averages the atoms' charges, and gives any maximum of the density on a bond between two like atoms of a non-metal or metalloid to those atoms.", "Electrons between the atoms, as in an electride, count as an atom's unless the density has a maximum there."], "structure": {"cell": {"a": 6.46, "b": 10.621, "c": 6.037}, "sites": [["Sr", "4c", 0, 0.2356, 0.25], ["Pd", "4c", 0, 0.9, 0.25], ["Al", "4c", 0, 0.663, 0.25], ["Al", "8e", 0.2756, 0, 0]], "relaxed_in": "r²SCAN", "starting_structure": "a guess, made by putting other elements into another crystal's structure, and relaxing or resizing it with learned potentials"}, "values": {"mean_charges_e": {"Sr": 1.33, "Pd": -2.41, "Al": 0.36}, "charges_of_unlike_sites_e": {"Al1": -0.2, "Al2": 0.64}, "mean_basin_volumes_Å3": {"Sr": 18.6, "Pd": 32.3, "Al": 17.5}}, "ground_state": {"method": "r²SCAN", "program": "our DFT code", "energy_above_hull_meV_per_atom": 13, "magnetic_order": "none"}, "run_times": {"this_property": ["Our DFT code, r²SCAN single point with Bader charges (10 atoms, 448 k-points): 34 s on 4 vCPUs (AMD EPYC)."]}}